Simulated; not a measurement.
{"series": "Al in conducting nitrides, between the sites", "what_changes": "the host", "about": "These values are gathered from the members' own records, and the series may have further members that aren't given here. A pair of members is compared in the methods that have both. The methods disagree on it if two put it in opposite orders, each by more than any stated margin, and it's otherwise too close to tell if one is within that margin. Signs are counted likewise. A percentage is null where the mean size is within the margin. Agreement between methods doesn't show that they're right.", "quantities": [{"quantity": "the solution energy from the guest's element, in eV", "methods_and_checks": ["Calculated in the DFT code at 0 K, at r²SCAN's structures, which began from a learned potential's search. The other methods are single points. These solution energies haven't been checked against measurements."], "members": [{"member": "TiN", "r²SCAN": 8.18, "PBEsol": 8.15, "RPBE": 7.68, "optB86b-vdW": 7.88}, {"member": "Ti₂N", "r²SCAN": 4.78, "PBEsol": 4.52, "RPBE": 4.49, "optB86b-vdW": 4.36}, {"member": "ordered Ti₂CN", "r²SCAN": 7.52, "PBEsol": 7.53, "RPBE": 7.09, "optB86b-vdW": 7.3}, {"member": "V₂N", "r²SCAN": 5.29, "PBEsol": 5.38, "RPBE": 5.09, "optB86b-vdW": 5.13}, {"member": "hexagonal VN", "r²SCAN": 8.49, "PBEsol": 8.66, "RPBE": 8.2, "optB86b-vdW": 8.33}, {"member": "ZrN", "r²SCAN": 8.25, "PBEsol": 8.14, "RPBE": 7.93, "optB86b-vdW": 8.03}, {"member": "Nb₂N", "note": "In its lowest form the guest has taken a host atom's site, and pushed that atom out.", "r²SCAN": 4.96, "PBEsol": 5.17, "RPBE": 4.93, "optB86b-vdW": 4.94}, {"member": "Nb₄N₃", "r²SCAN": 5.13, "PBEsol": 4.77, "RPBE": 4.75, "optB86b-vdW": 4.66}, {"member": "hexagonal NbN", "r²SCAN": 7.7, "PBEsol": 7.83, "RPBE": 7.53, "optB86b-vdW": 7.62}, {"member": "orthorhombic MoN", "note": "Its own record lists a doubt.", "r²SCAN": 6.25, "PBEsol": 6.52, "RPBE": 6.15, "optB86b-vdW": 6.25}, {"member": "tetragonal Mo₂N", "note": "In its lowest form the guest has taken a host atom's site, and pushed that atom out. Its own record lists a doubt.", "r²SCAN": 5.1, "PBEsol": 5.02, "RPBE": 4.65, "optB86b-vdW": 4.79}, {"member": "HfN", "note": "In its lowest form the guest has taken a host atom's site, and pushed that atom out.", "r²SCAN": 9.13, "PBEsol": 9.38, "RPBE": 8.59, "optB86b-vdW": 9.08}, {"member": "Ta₂N", "note": "In its lowest form the guest has taken a host atom's site, and pushed that atom out.", "r²SCAN": 6.21, "PBEsol": 6.27, "RPBE": 6.06, "optB86b-vdW": 6.03}, {"member": "Ta₄N₅", "r²SCAN": 0.43, "PBEsol": 0.24, "RPBE": 0.8, "optB86b-vdW": 0.25}, {"member": "Ta₅N₆", "note": "Its own record lists a doubt.", "r²SCAN": 0.84, "PBEsol": 0.61, "RPBE": 1.14, "optB86b-vdW": 0.56}, {"member": "ordered Ta₄N₃", "note": "Its own record lists a doubt.", "r²SCAN": 6.03, "PBEsol": 5.76, "RPBE": 5.65, "optB86b-vdW": 5.6}, {"member": "ordered TiTaN₂", "r²SCAN": 7.63, "PBEsol": 8.29, "RPBE": 7.65, "optB86b-vdW": 7.88}, {"member": "ε-TaN", "note": "Its own record lists a doubt.", "r²SCAN": 8.16, "PBEsol": 7.97, "RPBE": 7.76, "optB86b-vdW": 7.8}, {"member": "θ-TaN", "r²SCAN": 9.62, "PBEsol": 9.45, "RPBE": 9.28, "optB86b-vdW": 9.29}, {"member": "NbO-type WN", "r²SCAN": -1.82, "PBEsol": -1.6, "RPBE": -1.28, "optB86b-vdW": -1.65}, {"member": "tetragonal W₂N", "note": "In its lowest form the guest has taken a host atom's site, and pushed that atom out. Its own record lists a doubt.", "r²SCAN": 6.34, "PBEsol": 6.39, "RPBE": 5.9, "optB86b-vdW": 6.1}], "agreement": {"margin": 0.05, "all methods": {"on_each_member's_sign": {"agree": 21, "disagree": 0}, "on_each_pair's_order": {"agree": 198, "disagree": 10, "too_close_to_tell": 2}}, "PBEsol against r²SCAN": {"on_each_member's_sign": {"agree": 21, "disagree": 0}, "on_each_pair's_order": {"agree": 199, "disagree": 7, "too_close_to_tell": 4}, "mean_difference": 0.011, "mean_absolute_difference_as_percent_of_the_mean_size": 3.1, "mean_absolute_difference_in_changes_between_members_as_percent_of_their_mean_size": 8.6}, "RPBE against r²SCAN": {"on_each_member's_sign": {"agree": 21, "disagree": 0}, "on_each_pair's_order": {"agree": 201, "disagree": 5, "too_close_to_tell": 4}, "mean_difference": -0.199, "mean_absolute_difference_as_percent_of_the_mean_size": 5.2, "mean_absolute_difference_in_changes_between_members_as_percent_of_their_mean_size": 10.1}, "optB86b-vdW against r²SCAN": {"on_each_member's_sign": {"agree": 21, "disagree": 0}, "on_each_pair's_order": {"agree": 201, "disagree": 5, "too_close_to_tell": 4}, "mean_difference": -0.19, "mean_absolute_difference_as_percent_of_the_mean_size": 3.8, "mean_absolute_difference_in_changes_between_members_as_percent_of_their_mean_size": 6.7}}}, {"quantity": "the migration barrier as an interstitial, along the easiest direction, in eV"}]}